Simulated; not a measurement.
{"material": "R3m MoS₂(0001) on F-43m SiGe(110)", "family": "junctions of semiconductors and insulators", "design": {"substrate": "SiGe", "film": "MoS2 R3m", "fit": 1}, "method": "One abrupt interface between two stoichiometric slabs in vacuum, at 0 K, with the film strained to the substrate. Each crystal was relaxed beforehand in r²SCAN+rVV10 in VASP. The learned potential PET-MAD ranked its faces and endings, and with D3 chose the arrangement, and but for a ferromagnet set the film's thinning and inner displacements and each slab's far face, which DFT holds as they are. r²SCAN+rVV10 in our DFT code (PAW, 480 eV, dipole correction) relaxed up to 6 Å on each side of the interface, and the same atoms of each slab alone, for up to three pairs of endings. The values are those of the pair with the highest work of separation less what its two cuts cost in the potential. Band edges are those of the unstrained bulk crystals in HSE06, plus any spin–orbit shift from r²SCAN in VASP, lined up by the atoms' potentials in each slab's middle, and followed to the interface along any field there.", "check_against_measurements": {"summary": "The valence offsets were compared with published measurements on 103 pairs, whatever face was measured, and the conduction offsets on 40, many of them derived from measured gaps. They were 0.91 and 0.93 eV off (root mean square). Half of the valence offsets were within 0.38 eV, but 19 missed by over 1 eV, and the worst by 3.9 eV. Sorted afterwards, those with a face that is said to be made neutral by a partly filled plane, or with a warning of a field, did no better than predicting no change, and those with a gap of over 6 eV were about 1.2 eV off. The work and the dipole are unchecked. About a fifth of the library was added after this comparison: most of its magnets, ordered alloys and semimetals, every crystal of over 24 atoms, and those with Pr, Nd or a noble gas.", "properties": {"valence offset": {"bar": "missed, with a mean error in a change of 0.92 eV, against a bar of 0.35 and 1.76 for predicting no change", "least_change_taken_as_resolved": "0.95 eV"}, "conduction offset": {"bar": "missed, with a mean error in a change of 0.70 eV, against a bar of 0.35 and 1.42 for predicting no change", "least_change_taken_as_resolved": "0.95 eV"}}}, "known_limit": "Our DFT code often warns that a k-mesh, which is shifted off Γ, lacks the crystal's symmetry. For 107 bulk crystals with that warning, the HSE06 gaps were within 0.1 eV of VASP's. Its effect on the slabs is untested. A slab of diamond, Si, Ge or a Si–Ge alloy has its far face, away from the interface, capped with hydrogen, which the counts of atoms include.", "warnings": ["Nothing tests whether the two crystals would react, or whether this interface could be grown. Other faces, endings or oxygen contents can give very different values."], "caution": "Some of these results are doubtful; see the notes after them.", "substrate": {"formula": "SiGe", "space_group": "F-43m", "lattice_lengths_A": [5.53, 5.53, 5.53], "face": "(110)", "cells_in_the_ending": 1, "outer_planes_before_relaxing": "SiGe, SiGe at 2.0 Å", "hse06_gap_eV": 1.01, "spin_orbit_coupling_included": true, "bare_ionisation_energy_eV": 5.17, "bare_electron_affinity_eV": 4.16}, "film": {"formula": "MoS2", "space_group": "R3m", "lattice_lengths_A": [3.178, 3.178, 18.608], "face": "(0001)", "cells_in_the_ending": 1, "outer_planes_before_relaxing": "S, Mo at 1.6 Å", "hse06_gap_eV": 1.41, "spin_orbit_coupling_included": true, "bare_ionisation_energy_eV": 5.71, "bare_electron_affinity_eV": 4.3}, "fit": "10 cells of MoS₂(0001) on 4 of SiGe(110), with [10-10] along [001], in 86.5 Å² and 224 atoms; the film is strained by +0.5% and −1.5% in the plane and +0.7% along its normal", "values": {"valence_offset_eV": -0.4, "conduction_offset_eV": 0.0, "work_of_separation_J_per_m2": 0.29, "shortest_distance_across_A": 3.28, "interface_dipole_eV": 0.15, "alignment": "between types I and II, as the two conduction edges are nearly level"}, "standard_errors": {}, "definitions": {"valence_offset_eV": "The film's valence edge less the substrate's.", "conduction_offset_eV": "The film's conduction edge less the substrate's.", "work_of_separation_J_per_m2": "The energy to part the interface into two relaxed slabs, with the film still strained.", "shortest_distance_across_A": "The shortest distance between an atom of the substrate and one of the film.", "interface_dipole_eV": "How far joining raises the film's levels against the substrate's, from where a common vacuum level puts them."}, "search": ["the learned potential PET-MAD, with D3's dispersion, relaxed 32 placings, and has a work of separation of 0.34 J/m² for this one", "SiGe ends, before relaxing and in one cell of its face, in SiGe, SiGe at 2.0 Å", "MoS₂ ends, before relaxing and in one cell of its face, in S, Mo at 1.6 Å"], "other_endings": [], "bonding": "shortest distance across 3.28 Å (S–Ge, the film's atom first); contacts within 1.17 times their covalent radii and 0.7 Å of both atoms' shortest: none", "structure": {"cell_A": [[0.0, 5.53, 0.0], [-15.643, 0.0, 0.0], [0.0, 0.0, 61.44]], "symbols": "Ge Si Ge Si Ge Si Ge Si Ge Si Ge Si Ge Si Ge Si Ge Si Ge Si Ge Si Ge Si H H Ge Si Ge Si Ge Si Ge Si Ge Si Ge Si Ge Si Ge Si Ge Si Ge Si Ge Si Ge Si H H Ge Si Ge Si Ge Si Ge Si Ge Si Ge Si Ge Si Ge Si Ge Si Ge Si Ge Si Ge Si H H Ge Si Ge Si Ge Si Ge Si Ge Si Ge Si Ge Si Ge Si Ge Si Ge Si Ge Si Ge Si H H S Mo S S Mo S S Mo S S Mo S S Mo S S Mo S S Mo S S Mo S S Mo S S Mo S S Mo S S Mo S S Mo S S Mo S S Mo S S Mo S S Mo S S Mo S S Mo S S Mo S S Mo S S Mo S S Mo S S Mo S S Mo S S Mo S S Mo S S Mo S S Mo S S Mo S S Mo S S Mo S S Mo S S Mo S S Mo S S Mo S S Mo S S Mo S S Mo S S Mo S", "substrate_atoms": 104, "positions_from_the_learned_potential_A": [[-9.77, 2.75, 8.17], [-7.81, 1.4, 8.16], [-11.72, 0.0, 10.09], [-9.77, 4.15, 10.09], [-9.77, 2.77, 12.05], [-11.73, 1.38, 12.04], [-11.73, 0.0, 14.0], [-9.78, 4.15, 14.0], [-9.78, 2.77, 15.96], [-11.73, 1.38, 15.96], [-11.73, 5.53, 17.91], [-9.78, 4.15, 17.91], [-9.78, 2.77, 19.87], [-11.73, 1.38, 19.87], [-11.73, 0.0, 21.82], [-9.78, 4.15, 21.82], [-9.78, 2.77, 23.78], [-11.73, 1.38, 23.78], [-11.73, 0.01, 25.75], [-9.78, 4.15, 25.74], [-9.78, 2.72, 27.68], [-11.74, 1.32, 27.78], [-11.73, 0.15, 29.92], [-9.76, 4.52, 29.24], [-9.77, 3.64, 6.92], [-7.81, 0.52, 6.95], [-5.86, 2.75, 8.17], [-3.9, 1.4, 8.16], [-7.81, 0.0, 10.09], [-5.86, 4.15, 10.09], [-5.86, 2.77, 12.05], [-7.82, 1.38, 12.04], [-7.82, 0.0, 14.0], [-5.87, 4.15, 14.0], [-5.87, 2.77, 15.96], [-7.82, 1.38, 15.96], [-7.82, 5.53, 17.91], [-5.87, 4.15, 17.91], [-5.87, 2.77, 19.87], [-7.82, 1.38, 19.87], [-7.82, 0.0, 21.82], [-5.87, 4.15, 21.82], [-5.87, 2.77, 23.78], [-7.82, 1.38, 23.78], [-7.82, 0.0, 25.74], [-5.87, 4.14, 25.74], [-5.87, 2.73, 27.69], [-7.83, 1.31, 27.78], [-7.82, 0.18, 29.97], [-5.88, 4.53, 29.24], [-5.86, 3.64, 6.92], [-3.9, 0.52, 6.95], [-1.95, 2.75, 8.17], [-15.64, 1.4, 8.16], [-3.9, 0.0, 10.09], [-1.95, 4.15, 10.09], [-1.95, 2.77, 12.05], [-3.91, 1.38, 12.04], [-3.91, 0.0, 14.0], [-1.96, 4.15, 14.0], [-1.96, 2.77, 15.96], [-3.91, 1.38, 15.96], [-3.91, 5.53, 17.91], [-1.96, 4.15, 17.91], [-1.96, 2.77, 19.87], [-3.91, 1.38, 19.87], [-3.91, 0.0, 21.82], [-1.96, 4.15, 21.82], [-1.96, 2.77, 23.78], [-3.91, 1.38, 23.78], [-3.91, 0.01, 25.74], [-1.96, 4.15, 25.74], [-1.97, 2.72, 27.68], [-3.92, 1.31, 27.78], [-3.93, 0.18, 29.96], [-1.99, 4.51, 29.25], [-1.95, 3.64, 6.92], [-15.63, 0.52, 6.95], [-13.68, 2.75, 8.17], [-11.72, 1.4, 8.16], [-15.64, 0.0, 10.09], [-13.68, 4.15, 10.09], [-13.68, 2.77, 12.05], [-15.64, 1.38, 12.04], [0.0, 0.0, 14.0], [-13.69, 4.15, 14.0], [-13.69, 2.77, 15.96], [0.0, 1.38, 15.96], [0.0, 5.53, 17.91], [-13.69, 4.15, 17.91], [-13.69, 2.77, 19.87], [0.0, 1.38, 19.87], [0.0, 0.0, 21.82], [-13.69, 4.15, 21.82], [-13.69, 2.77, 23.78], [0.0, 1.38, 23.78], [-0.0, 0.01, 25.75], [-13.69, 4.15, 25.74], [-13.69, 2.73, 27.68], [-0.01, 1.32, 27.78], [-0.02, 0.13, 29.92], [-13.69, 4.5, 29.26], [-13.68, 3.64, 6.92], [-11.72, 0.52, 6.95], [-7.53, 4.41, 54.52], [-7.53, 0.71, 52.96], [-7.53, 4.41, 51.4], [-5.96, 3.46, 48.37], [-5.96, 5.3, 46.81], [-5.96, 3.46, 45.25], [-5.96, 5.3, 42.13], [-7.52, 4.38, 40.57], [-5.96, 5.31, 39.01], [-7.52, 4.36, 35.98], [-7.52, 0.67, 34.42], [-7.52, 4.35, 32.88], [-10.66, 4.41, 54.52], [-10.66, 0.71, 52.96], [-10.66, 4.41, 51.4], [-9.09, 3.46, 48.37], [-9.09, 5.3, 46.81], [-9.09, 3.46, 45.25], [-9.09, 5.3, 42.13], [-10.65, 4.38, 40.57], [-9.09, 5.31, 39.01], [-10.65, 4.37, 35.98], [-10.65, 0.67, 34.41], [-10.64, 4.36, 32.87], [-9.09, 1.64, 54.52], [-9.09, 3.48, 52.96], [-9.09, 1.64, 51.4], [-7.52, 0.7, 48.37], [-7.52, 2.54, 46.81], [-7.52, 0.7, 45.25], [-7.52, 2.54, 42.13], [-9.09, 1.61, 40.57], [-7.52, 2.54, 39.01], [-9.09, 1.59, 35.98], [-9.09, 3.43, 34.43], [-9.09, 1.6, 32.85], [-13.78, 4.41, 54.52], [-13.78, 0.71, 52.96], [-13.78, 4.41, 51.4], [-12.21, 3.46, 48.37], [-12.22, 5.3, 46.81], [-12.22, 3.46, 45.25], [-12.21, 5.3, 42.13], [-13.78, 4.38, 40.57], [-12.22, 5.31, 39.01], [-13.78, 4.37, 35.98], [-13.78, 0.68, 34.41], [-13.78, 4.37, 32.86], [-12.22, 1.64, 54.52], [-12.22, 3.48, 52.96], [-12.22, 1.64, 51.4], [-10.65, 0.7, 48.37], [-10.65, 2.54, 46.81], [-10.65, 0.7, 45.25], [-10.65, 2.54, 42.13], [-12.22, 1.61, 40.57], [-10.65, 2.54, 39.01], [-12.22, 1.6, 35.98], [-12.22, 3.44, 34.42], [-12.22, 1.61, 32.86], [-1.27, 4.41, 54.52], [-1.27, 0.71, 52.96], [-1.27, 4.41, 51.4], [-15.34, 3.46, 48.37], [-15.34, 5.3, 46.81], [-15.34, 3.46, 45.25], [-15.34, 5.3, 42.13], [-1.27, 4.38, 40.57], [-15.34, 5.31, 39.01], [-1.26, 4.37, 35.98], [-1.27, 0.68, 34.41], [-1.27, 4.36, 32.87], [-15.35, 1.64, 54.52], [-15.35, 3.48, 52.96], [-15.35, 1.64, 51.4], [-13.78, 0.7, 48.37], [-13.78, 2.54, 46.81], [-13.78, 0.7, 45.25], [-13.78, 2.54, 42.13], [-15.34, 1.61, 40.57], [-13.78, 2.54, 39.01], [-15.34, 1.61, 35.98], [-15.34, 3.44, 34.42], [-15.34, 1.62, 32.86], [-4.4, 4.41, 54.52], [-4.4, 0.71, 52.96], [-4.4, 4.41, 51.4], [-2.83, 3.46, 48.37], [-2.83, 5.3, 46.81], [-2.83, 3.46, 45.25], [-2.83, 5.3, 42.13], [-4.39, 4.38, 40.57], [-2.83, 5.31, 39.01], [-4.39, 4.36, 35.98], [-4.39, 0.67, 34.42], [-4.4, 4.35, 32.88], [-2.83, 1.64, 54.52], [-2.83, 3.48, 52.96], [-2.83, 1.64, 51.4], [-1.27, 0.7, 48.37], [-1.27, 2.54, 46.81], [-1.27, 0.7, 45.25], [-1.27, 2.54, 42.13], [-2.83, 1.61, 40.57], [-1.27, 2.54, 39.01], [-2.83, 1.6, 35.98], [-2.83, 3.43, 34.43], [-2.83, 1.6, 32.86], [-5.96, 1.64, 54.52], [-5.96, 3.48, 52.96], [-5.96, 1.64, 51.4], [-4.39, 0.7, 48.37], [-4.39, 2.54, 46.81], [-4.39, 0.7, 45.25], [-4.39, 2.54, 42.13], [-5.96, 1.61, 40.57], [-4.39, 2.54, 39.01], [-5.96, 1.59, 35.98], [-5.96, 3.42, 34.43], [-5.96, 1.59, 32.85]], "relaxed_positions_A": [[-9.77, 2.75, 8.17], [-7.81, 1.4, 8.16], [-11.72, 0.0, 10.09], [-9.77, 4.15, 10.09], [-9.77, 2.77, 12.05], [-11.73, 1.38, 12.04], [-11.73, 0.0, 14.0], [-9.78, 4.15, 14.0], [-9.78, 2.77, 15.96], [-11.73, 1.38, 15.96], [-11.73, 5.53, 17.91], [-9.78, 4.15, 17.91], [-9.78, 2.77, 19.87], [-11.73, 1.38, 19.87], [-11.73, 0.0, 21.82], [-9.78, 4.15, 21.82], [-9.78, 2.77, 23.78], [-11.73, 1.38, 23.78], [-11.73, 0.01, 25.74], [-9.78, 4.15, 25.73], [-9.77, 2.72, 27.68], [-11.73, 1.34, 27.75], [-11.72, 0.17, 29.89], [-9.75, 4.56, 29.15], [-9.77, 3.64, 6.92], [-7.81, 0.52, 6.95], [-5.86, 2.75, 8.17], [-3.9, 1.4, 8.16], [-7.81, 0.0, 10.09], [-5.86, 4.15, 10.09], [-5.86, 2.77, 12.05], [-7.82, 1.38, 12.04], [-7.82, 0.0, 14.0], [-5.87, 4.15, 14.0], [-5.87, 2.77, 15.96], [-7.82, 1.38, 15.96], [-7.82, 5.53, 17.91], [-5.87, 4.15, 17.91], [-5.87, 2.77, 19.87], [-7.82, 1.38, 19.87], [-7.82, 0.0, 21.82], [-5.87, 4.15, 21.82], [-5.87, 2.77, 23.78], [-7.82, 1.38, 23.78], [-7.82, 0.0, 25.74], [-5.87, 4.15, 25.73], [-5.87, 2.71, 27.68], [-7.82, 1.32, 27.75], [-7.81, 0.19, 29.93], [-5.87, 4.56, 29.15], [-5.86, 3.64, 6.92], [-3.9, 0.52, 6.95], [-1.95, 2.75, 8.17], [-15.64, 1.4, 8.16], [-3.9, 0.0, 10.09], [-1.95, 4.15, 10.09], [-1.95, 2.77, 12.05], [-3.91, 1.38, 12.04], [-3.91, 0.0, 14.0], [-1.96, 4.15, 14.0], [-1.96, 2.77, 15.96], [-3.91, 1.38, 15.96], [-3.91, 5.53, 17.91], [-1.96, 4.15, 17.91], [-1.96, 2.77, 19.87], [-3.91, 1.38, 19.87], [-3.91, 0.0, 21.82], [-1.96, 4.15, 21.82], [-1.96, 2.77, 23.78], [-3.91, 1.38, 23.78], [-3.91, 0.01, 25.74], [-1.96, 4.15, 25.73], [-1.96, 2.72, 27.68], [-3.91, 1.32, 27.75], [-3.93, 0.18, 29.92], [-1.98, 4.56, 29.15], [-1.95, 3.64, 6.92], [-15.63, 0.52, 6.95], [-13.68, 2.75, 8.17], [-11.72, 1.4, 8.16], [-15.64, 0.0, 10.09], [-13.68, 4.15, 10.09], [-13.68, 2.77, 12.05], [-15.64, 1.38, 12.04], [0.0, 0.0, 14.0], [-13.69, 4.15, 14.0], [-13.69, 2.77, 15.96], [0.0, 1.38, 15.96], [0.0, 5.53, 17.91], [-13.69, 4.15, 17.91], [-13.69, 2.77, 19.87], [0.0, 1.38, 19.87], [0.0, 0.0, 21.82], [-13.69, 4.15, 21.82], [-13.69, 2.77, 23.78], [0.0, 1.38, 23.78], [-0.0, 0.01, 25.74], [-13.69, 4.16, 25.73], [-13.69, 2.72, 27.68], [-0.0, 1.34, 27.75], [-0.01, 0.16, 29.89], [-13.68, 4.56, 29.16], [-13.68, 3.64, 6.92], [-11.72, 0.52, 6.95], [-7.53, 4.43, 54.63], [-7.53, 0.73, 53.07], [-7.53, 4.43, 51.51], [-5.96, 3.48, 48.48], [-5.96, 5.32, 46.92], [-5.96, 3.48, 45.36], [-5.96, 5.33, 42.23], [-7.52, 4.4, 40.68], [-5.96, 5.33, 39.12], [-7.52, 4.38, 36.01], [-7.53, 0.68, 34.45], [-7.53, 4.37, 32.9], [-10.66, 4.43, 54.63], [-10.66, 0.73, 53.07], [-10.66, 4.43, 51.51], [-9.09, 3.48, 48.48], [-9.09, 5.32, 46.92], [-9.09, 3.48, 45.36], [-9.09, 5.33, 42.23], [-10.65, 4.4, 40.68], [-9.09, 5.33, 39.12], [-10.65, 4.38, 36.02], [-10.66, 0.69, 34.46], [-10.66, 4.37, 32.9], [-9.09, 1.66, 54.63], [-9.09, 3.5, 53.07], [-9.09, 1.66, 51.51], [-7.52, 0.72, 48.48], [-7.52, 2.56, 46.92], [-7.52, 0.72, 45.36], [-7.52, 2.56, 42.23], [-9.09, 1.63, 40.68], [-7.52, 2.56, 39.12], [-9.09, 1.61, 36.01], [-9.09, 3.45, 34.46], [-9.1, 1.61, 32.89], [-13.79, 4.43, 54.63], [-13.79, 0.73, 53.07], [-13.79, 4.43, 51.51], [-12.22, 3.48, 48.48], [-12.22, 5.32, 46.92], [-12.22, 3.48, 45.36], [-12.22, 5.33, 42.23], [-13.78, 4.4, 40.68], [-12.22, 5.33, 39.12], [-13.78, 4.39, 36.03], [-13.78, 0.69, 34.47], [-13.78, 4.38, 32.91], [-12.22, 1.66, 54.63], [-12.22, 3.5, 53.07], [-12.22, 1.66, 51.51], [-10.65, 0.72, 48.48], [-10.65, 2.56, 46.92], [-10.65, 0.72, 45.36], [-10.65, 2.56, 42.23], [-12.22, 1.63, 40.68], [-10.65, 2.56, 39.12], [-12.22, 1.61, 36.03], [-12.22, 3.46, 34.47], [-12.22, 1.63, 32.91], [-1.27, 4.43, 54.63], [-1.27, 0.73, 53.07], [-1.27, 4.43, 51.51], [-15.35, 3.48, 48.48], [-15.35, 5.32, 46.92], [-15.35, 3.48, 45.36], [-15.35, 5.33, 42.23], [-1.27, 4.4, 40.68], [-15.35, 5.33, 39.12], [-1.27, 4.38, 36.03], [-1.27, 0.69, 34.46], [-1.27, 4.38, 32.91], [-15.35, 1.66, 54.63], [-15.35, 3.5, 53.07], [-15.35, 1.66, 51.51], [-13.78, 0.72, 48.48], [-13.78, 2.56, 46.92], [-13.78, 0.72, 45.36], [-13.78, 2.56, 42.23], [-15.35, 1.63, 40.68], [-13.78, 2.56, 39.12], [-15.35, 1.62, 36.03], [-15.35, 3.46, 34.47], [-15.34, 1.63, 32.91], [-4.4, 4.43, 54.63], [-4.4, 0.73, 53.07], [-4.4, 4.43, 51.51], [-2.83, 3.48, 48.48], [-2.83, 5.32, 46.92], [-2.83, 3.48, 45.36], [-2.83, 5.33, 42.23], [-4.4, 4.4, 40.68], [-2.83, 5.33, 39.12], [-4.4, 4.38, 36.01], [-4.4, 0.68, 34.45], [-4.39, 4.37, 32.9], [-2.84, 1.66, 54.63], [-2.84, 3.5, 53.07], [-2.84, 1.66, 51.51], [-1.27, 0.72, 48.48], [-1.27, 2.56, 46.92], [-1.27, 0.72, 45.36], [-1.27, 2.56, 42.23], [-2.83, 1.63, 40.68], [-1.27, 2.56, 39.12], [-2.84, 1.61, 36.02], [-2.83, 3.45, 34.47], [-2.82, 1.62, 32.89], [-5.96, 1.66, 54.63], [-5.96, 3.5, 53.07], [-5.96, 1.66, 51.51], [-4.4, 0.72, 48.48], [-4.4, 2.56, 46.92], [-4.4, 0.72, 45.36], [-4.4, 2.56, 42.23], [-5.96, 1.63, 40.68], [-4.4, 2.56, 39.12], [-5.96, 1.6, 36.01], [-5.96, 3.44, 34.46], [-5.96, 1.61, 32.88]], "largest_force_eV_per_A": 0.031}, "notes_on_the_results": {"warnings": ["Alone, the slab of SiGe has states deep in its gap, as a face that isn't fully reconstructed does. Its bare levels, the dipole and the work may therefore be far from a real surface's.", "The joined cell has next to no gap in r²SCAN, so the offsets depend on how the states there are filled."]}, "run_times": ["structure search with the learned potential PET-MAD and D3 (224 atoms): 426 s on 16 vCPUs (AMD EPYC).", "r²SCAN+rVV10 potentials and edges of a bulk crystal in our DFT code, 2 runs (2 to 3 atoms): 3 to 9 s each on 16 vCPUs (AMD EPYC).", "HSE06 band edges of a bulk crystal in our DFT code, 2 runs (2 to 3 atoms): 4 to 17 s each on 16 vCPUs (AMD EPYC).", "r²SCAN+rVV10 relaxation of a slab in our DFT code, 3 runs (104 to 224 atoms): 82 to 928 s each on 16 vCPUs (AMD EPYC, Intel Xeon).", "r²SCAN+rVV10 single point of a slab in our DFT code, 3 runs (104 to 224 atoms): 61 to 330 s each on 16 vCPUs (AMD EPYC)."]}